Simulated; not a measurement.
{"interface": "coincidence interface of Al-terminated θ-CuAl2(001) with two sheets of graphene", "series": ["Clean interfaces of Al-terminated θ-CuAl2(001) with liners and caps", "Clean interfaces of conductors with two sheets of graphene"], "method": "Plane-wave PAW r²SCAN+rVV10 in our DFT code, at 0 K, with a smooth cutoff centred on 450 eV. The cell is a superlattice of 170 atoms and 108 Å², with no vacuum. The wire, CuAl2, has its own lattice, and its partner is strained to fit. The atoms and the period were relaxed with 3×2 k-points in the plane and 0.25 eV of Gaussian smearing. The works are from single points with 5×3 k-points and 0.2 eV, extrapolated to no smearing, each with a search for lower electronic states, magnetic ones included. The superlattice's k-points are staggered along z on purpose, for which our DFT code can warn of an asymmetric mesh. A parted cell has 13 Å of vacuum and a dipole correction, and was shaken and relaxed, with the atoms at the superlattice's second interface held. No reconstruction of a bare face was searched for. r²SCAN, rev-vdW-DF2 and RPBE+D4 are single points on those structures, scaled to their own volumes of CuAl2.", "search": "The learned potentials PET-MAD-XS and PET-MAD proposed forms of a slab, in three independent searches. They made 106 relaxations and 176 short anneals, over translations of one crystal and over the number of CuAl2 formula units at the interface. DFT's low forms then had 4 anneals of 20 ps on another learned potential. The orientation and the partner's termination were chosen, and not searched. The interface was kept sharp, so mixing and reaction weren't tried. The wire's termination was chosen too, and it kept its formula, though a real interface may be richer in one of its elements. r²SCAN+rVV10 relaxed 11 of the forms. The lowest (on the finer mesh, where several were close), or a more symmetric one within 0.03 eV of it, was closed into the superlattice, whose second interface is as cut. That was relaxed again when shaken. Nothing there was over 0.05 eV lower.", "known_errors": "On the same structures of nine interfaces with small repeats and no magnetic metal, two of them with compound wires, VASP's r²SCAN (with rVV10 for one), on other k-points, gave works of separation within 0.05 J/m², and within 1.4%, of our DFT code's. In 12 interfaces with elemental wires that were drawn at random, and in five on SiO2, further anneals of twice the length, from another seed, found no form over 0.05 eV lower. No conductor's thickness was tested. A real liner is often amorphous, off its formula, oxidised or mixed with the wire, and a small cell has no widely spaced misfit dislocations.", "lab_check": "This sort missed its lab check, of works of adhesion. Differences between pairs were off by 1.35 J/m², or 143% of their measured size. Ours was the weakest of the one to three interfaces that we calculated for a pair. Those are at 0 K, and their bare faces can be far more reactive than real ones, while most measurements were made hot.", "doubts": ["The partner is strained by up to 3.5%, which a thick film wouldn't be.", "Some of these results are doubtful; see the notes after them."], "works": {"about": "The work of adhesion parts the two materials, and leaves a perfect face of CuAl2. It's also the work of separation. The last work parts the wire itself, and leaves its 18 nearest atoms in the cell on the partner, in the nearest minimum. The cut just behind its first, partial layer wasn't tried, and may be weaker.", "work_of_adhesion_J_m2": {"r²SCAN+rVV10": 0.35, "r²SCAN": 0.07, "rev-vdW-DF2": 0.34, "RPBE+D4": 0.37}, "work_of_parting_within_the_wire_J_m2": {"r²SCAN+rVV10": 2.4, "r²SCAN": 2.06, "rev-vdW-DF2": 2.13, "RPBE+D4": 3.01}, "weaker_cut_by_the_works_of_separation_and_of_parting": {"between the materials": ["r²SCAN+rVV10", "r²SCAN", "rev-vdW-DF2", "RPBE+D4"]}}, "r²SCAN+rVV10": {"surface_cells_of_wire_and_partner": [3, 20], "angle_between_their_shortest_lattice_vectors_deg": 15.0, "wire_strain_percent": 0, "partner_principal_strains_percent": [3.5, -0.4], "wire_thickness_A": 13.3, "partner_thickness_A": 6.5, "wire_atoms_in_a_full_layer": 18, "wire_atoms_added_at_the_interface": 0, "wires_outer_layers": [{"atoms": 12, "spacing_from_the_partners_first_layer_A": 3.49}, {"atoms": 6, "spacing_from_the_partners_first_layer_A": 4.45}], "pairs_across_the_interface": {"Al-C": {"shortest_A": 3.5}, "Cu-C": {"shortest_A": 4.48}}, "layers": {"the wire's first layer": {"Al": {"atoms": 12, "bader_charge_e": 0.85, "range_of_heights_A": 0.03}}, "the wire's second layer": {"Cu": {"atoms": 6, "bader_charge_e": -2.59, "range_of_heights_A": 0.03}}, "the partner's first layer": {"C": {"atoms": 40, "bader_charge_e": -0.01, "range_of_heights_A": 0.03}}, "the wire's middle": {"Al": {"atoms": 12, "bader_charge_e": 1.11}, "Cu": {"atoms": 12, "bader_charge_e": -2.2}}}, "work_functions_of_the_bare_faces_eV": {"wire": 4.05}, "with_more_or_fewer_of_the_wires_atoms": {"about": "These are on the relaxations' mesh, with atoms taken from or given to bulk CuAl2. The search's slabs have only about 8 Å of the wire, with a free face, and could slide and rebuild.", "lowest_slab_found_by_atoms_added_eV": {"-6": 2.11, "-3": 1.43, "0": 0.0, "+3": 1.81, "+6": 2.09, "+9": 3.12, "+12": 2.64}}}, "structure": {"about": "The superlattice's repeat, relaxed in r²SCAN+rVV10, in Å. The interface is at z = 9.86, with the wire below it, and x is the wire's [010].", "cell": [[5.99, 5.99, 0.0], [-11.981, 5.99, 0.0], [-0.42, -0.42, 19.72]], "atoms": ["Al -5.627 5.134 1.084", "Al -8.626 6.226 1.095", "Al 1.455 8.126 1.095", "Al -4.534 8.127 1.096", "Al -7.546 9.212 1.096", "Al -1.549 3.214 1.096", "Al -2.633 6.227 1.096", "Al -1.536 9.225 1.102", "Al -5.640 11.106 1.106", "Al 0.345 5.121 1.106", "Al 3.333 6.203 1.107", "Al 1.433 2.112 1.107", "Cu -6.583 7.174 2.289", "Cu -3.586 4.178 2.289", "Cu -3.588 10.171 2.292", "Cu -0.590 7.173 2.292", "Cu -0.607 1.170 2.304", "Cu 2.390 4.163 2.304", "Al -7.550 5.145 3.474", "Al -5.616 3.210 3.474", "Al -4.556 6.205 3.474", "Al -5.619 9.203 3.475", "Al -1.558 5.142 3.475", "Al -2.622 8.139 3.477", "Al -10.553 6.202 3.487", "Al -8.616 8.134 3.487", "Al 1.432 6.199 3.487", "Al -2.626 2.144 3.487", "Al 0.366 3.199 3.492", "Al 4.420 5.137 3.492", "Cu -6.585 7.172 4.685", "Cu -3.589 4.176 4.685", "Cu -3.589 10.165 4.688", "Cu -0.596 7.172 4.688", "Cu 2.395 4.172 4.706", "Cu -0.599 1.175 4.706", "Al -5.635 5.126 5.851", "Al -4.537 8.116 5.853", "Al -2.645 6.223 5.853", "Al -8.637 6.226 5.855", "Al -4.535 2.124 5.855", "Al -1.542 9.219 5.857", "Al -7.535 9.215 5.867", "Al -1.546 3.226 5.867", "Al -5.631 11.114 5.869", "Al 0.354 5.129 5.869", "Al 3.347 6.218 5.880", "Al 1.448 2.127 5.880", "Cu -6.585 7.170 7.138", "Cu -3.591 4.175 7.138", "Cu -3.585 10.163 7.142", "Cu -0.597 7.176 7.142", "Cu -0.595 1.182 7.171", "Cu 2.402 4.175 7.171", "Al -2.676 8.084 8.094", "Al -7.504 5.100 8.099", "Al -5.661 3.257 8.099", "Al -4.521 6.240 8.103", "Al 0.301 3.282 8.109", "Al 4.502 5.072 8.109", "Al -8.655 8.080 8.115", "Al -2.680 2.106 8.115", "Al -5.639 9.222 8.119", "Al -1.539 5.122 8.119", "Al -10.499 6.235 8.124", "Al 1.465 6.252 8.124", "C -2.380 4.786 11.594", "C -5.975 8.380 11.594", "C -1.377 5.789 11.596", "C -4.972 9.384 11.596", "C -10.364 5.789 11.597", "C 1.019 6.388 11.597", "C -1.976 3.392 11.598", "C -7.368 8.784 11.598", "C 0.615 7.783 11.599", "C -8.969 5.385 11.599", "C -2.979 2.390 11.599", "C -8.371 7.782 11.599", "C -4.373 2.794 11.600", "C -7.967 6.387 11.600", "C -5.375 10.777 11.602", "C 0.017 5.385 11.602", "C -3.774 5.190 11.604", "C -5.571 6.986 11.604", "C -0.583 2.989 11.605", "C -7.772 10.178 11.605", "C 2.414 5.984 11.606", "C -10.767 7.184 11.606", "C 0.420 3.992 11.607", "C -6.769 11.180 11.607", "C -3.577 8.980 11.608", "C -1.781 7.184 11.608", "C -8.565 3.992 11.609", "C -2.575 0.996 11.609", "C -9.765 8.186 11.609", "C -4.177 6.584 11.609", "C -0.779 8.186 11.609", "C -0.180 1.596 11.610", "C -4.777 4.188 11.610", "C -6.573 5.984 11.610", "C 2.816 4.591 11.610", "C -1.182 0.593 11.612", "C 1.814 3.589 11.612", "C -3.174 7.586 11.614", "C -7.172 3.589 11.617", "C -6.170 4.591 11.619", "C -1.061 4.307 14.917", "C -6.454 9.700 14.917", "C -7.250 3.510 14.918", "C -4.254 6.506 14.918", "C 1.934 7.302 14.920", "C -9.450 6.704 14.920", "C -0.660 2.914 14.920", "C -7.846 10.100 14.920", "C 2.335 5.910 14.925", "C -10.842 7.105 14.925", "C -5.859 3.106 14.927", "C -7.655 4.902 14.927", "C -5.254 5.507 14.930", "C -2.864 6.102 14.932", "C -4.659 7.897 14.932", "C -3.055 2.309 14.935", "C -8.452 7.706 14.935", "C -2.451 4.716 14.936", "C -6.044 8.309 14.936", "C 0.545 7.710 14.938", "C -9.041 5.315 14.938", "C -5.459 10.701 14.940", "C -0.060 5.302 14.940", "C 0.729 2.502 14.941", "C 3.722 5.499 14.941", "C -2.257 8.504 14.942", "C -1.664 1.918 14.944", "C -8.843 9.097 14.944", "C -11.840 6.102 14.953", "C 1.332 4.911 14.953", "C -4.858 4.113 14.963", "C -6.648 5.902 14.963", "C -3.652 8.898 14.981", "C -1.862 7.109 14.981", "C -3.456 3.708 14.985", "C -7.053 7.305 14.985", "C -1.261 0.516 14.996", "C 1.737 3.510 14.996", "C -4.059 10.301 14.998", "C -0.460 6.701 14.998", "Cu -3.974 9.788 17.231", "Cu -0.973 6.787 17.231", "Cu -6.971 6.799 17.232", "Cu -3.961 3.789 17.232", "Cu -1.098 0.675 17.244", "Cu 1.895 3.673 17.244", "Al -3.030 7.730 18.478", "Al -4.933 5.828 18.483", "Al -7.935 4.728 18.484", "Al -6.033 2.825 18.484", "Al -10.982 5.792 18.486", "Al 1.022 5.769 18.486", "Al -6.034 8.819 18.487", "Al -1.942 4.727 18.487", "Al -9.060 7.675 18.490", "Al -3.086 1.701 18.490", "Al -0.110 2.755 18.494", "Al 3.975 4.660 18.494", "Cu -6.995 6.763 19.604", "Cu -3.998 3.766 19.604", "Cu -3.998 9.755 19.609", "Cu -1.005 6.763 19.609", "Cu 1.951 3.730 19.620", "Cu -1.041 0.731 19.620"]}, "notes_on_the_results": {"doubts": ["The searches didn't all end on one form, so a lower one may have been missed.", "For the superlattice our DFT code warned of dispersion_reference_change (in RPBE+D4).", "For the parted cell our DFT code warned of dispersion_reference_change (in RPBE+D4).", "For the cell that is parted in the wire our DFT code warned of dispersion_reference_change (in RPBE+D4)."]}, "run_times": ["search for the interface's forms with the learned potentials PET-MAD-XS and PET-MAD, 3 runs (152 atoms): 1,629 to 2,032 s each on 16 vCPUs (AMD EPYC).", "r²SCAN+rVV10 relaxation of a bulk crystal, in our DFT code, 2 runs (4 to 12 atoms): 8 to 29 s each on 8 vCPUs (AMD EPYC).", "r²SCAN+rVV10 relaxation, in our DFT code, 5 runs (146 to 164 atoms): 144 to 313 s each on 16 vCPUs (AMD EPYC).", "r²SCAN+rVV10 relaxation, in our DFT code, 10 runs (149 to 170 atoms): 11 to 33 s each on one H200.", "anneals by molecular dynamics, and relaxations with a learned potential, and not DFT (152 atoms): 461 s on one shared H100.", "r²SCAN+rVV10 relaxation, in our DFT code (152 atoms): 21 s on one H100.", "r²SCAN+rVV10 single point, in our DFT code, 4 runs (152 to 170 atoms): 8 to 33 s each on one H200.", "search for the second interface's translation with the learned potential PET-MAD (170 atoms): 109 s on 8 vCPUs (Intel Xeon).", "r²SCAN relaxation of a bulk crystal, in our DFT code (12 atoms): 26 s on 8 vCPUs (AMD EPYC).", "r²SCAN single point, in our DFT code, 3 runs (170 atoms): 25 to 36 s each on one H200.", "rev-vdW-DF2 relaxation of a bulk crystal, in our DFT code (12 atoms): 34 s on 8 vCPUs (AMD EPYC).", "rev-vdW-DF2 single point, in our DFT code, 3 runs (170 atoms): 16 to 22 s each on one H200.", "RPBE+D4 relaxation of a bulk crystal, in our DFT code (12 atoms): 31 s on 8 vCPUs (AMD EPYC).", "RPBE+D4 single point, in our DFT code, 3 runs (170 atoms): 15 to 22 s each on one H200.", "r²SCAN+rVV10 single point, in our DFT code (170 atoms): 42 s on one H100."]}